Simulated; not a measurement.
{"reaction": "Ni(EtCp)2 + CH3 → Ni(cyclo[C(CHCH3)CHCHCHCH])(EtCp) + CH4", "what": "Abstraction in the gas: CH3 takes H from C.", "abbreviations": {"EtCp": "ethylcyclopentadienyl, C7H9"}, "about": "One reaction of two uncharged molecules in the gas. The first is a precursor for atomic layer or chemical vapour deposition, a fragment of one or the product of its earlier exchanges, and the other a co-reactant, etchant, by-product or radical that it may meet. Such reactions run where doses overlap, and are only analogues of those on a surface. The reaction was listed by rule, so the same pair may react faster in another way, and its molecules may never have been made. Each is taken as a monomer, though some, such as BH3 and many of Al's, dimerise. Formulas show which atoms are joined, and no multiple bonds.", "method": {"program": "PySCF 2.15.1, in Gaussian basis sets with density fitting. Elements beyond Kr have scalar-relativistic core potentials, and lighter ones no relativity.", "search": "The learned potential OrbMol-v2 searched each molecule's shapes, conformers and spins. It sought the path from random guesses with the bonds half made, and by drawing the free molecules together, and followed each saddle down on both sides. Isomers of one complex are taken to interconvert freely.", "structures": "The lowest few forms of each molecule and the lowest path's saddles were relaxed in ωB97X-D3(BJ), in def2-TZVP with def2-SVP on C and H. So were that path's intermediates, and the reactants' complex and the deepest one where the potential binds them by over 34 kJ/mol, in one whole spin. That functional also gave the harmonic vibrations (by finite differences), the dipoles, the Mayer bond orders and the Hirshfeld charges, whose free atoms are spherical, spin-restricted Hartree–Fock ones.", "energies": "Single points on those structures in def2-TZVPD, with no counterpoise correction. ωB97M-V is the main method, and each molecule has the spin that is lowest in it. Open shells are unrestricted, and so is a singlet saddle, pair's complex or molecule with a partly filled d shell, where ωB97X-D3(BJ) finds that lower. Those states were tested for stability only in that functional, from which the others start. The d⁰ molecules of Cr, Ru and Os were tested too, unless a doubt says otherwise, but are taken as open shells only where all four functionals prefer that by 8 kJ/mol or more, since exact exchange favours it. Other singlet molecules are restricted and untested. r²SCAN has no exact exchange, and usually puts barriers too low. Spin–orbit coupling is left out, but for the levels of free O, OH and halogen atoms, which are from separate first-order PBE0 runs in our DFT code.", "thermal_terms": "Ideal gases at 1 bar, of rigid rotors with unscaled harmonic vibrations, each in one conformer. The entropy of modes under about 100 cm⁻¹ is damped by Grimme's formula. All the methods share these terms.", "rates": "Transition-state theory from the free reactants over each saddle, with Eckart's tunnelling. That is in series with their meeting, as hard spheres 5 Å across, and with the products' parting, by detailed balance with such a meeting (or for a single product, with its falling apart at kT/h). They're forward rates, in the limit of high pressure, with any complex in a steady state. An error of 10 kJ/mol changes one eightfold at 300 °C. The shared entropies' error can be tenfold too, and isn't in the spread."}, "known_errors": ["Against measurements on small molecules, ωB97M-V missed three of our five marks. Its reaction enthalpies are off by 7 kJ/mol on average (8%) in 27 cases with no transition metal, which passed, and by 20 (24%) in 14 with one, which missed. Its 16 rates of abstraction are off threefold on average, which passed. Its 12 other rates are off twentyfold, and their changes between like cases by 106%, which missed. The worst are its only two of transition metals: Ti(NMe2)4 with NH3 is ten million times too slow, for no known reason, and Fe(CO)4 with H2, which changes spin, 20,000 times too fast. Its 20 activation energies are off by 7 kJ/mol (42%), which missed. In that order CCSD(T), which lacks that Ti case, is off by 6%, 16%, elevenfold, eightfold and 21%. Four more cases have no calculated rate. Nearly all the rates are of silanes and germanes, and none is of Mo, W, Ru, Rh or Ir, nor of an exchange between centres, a silylation, an addition to an oxo or a transfer of O.", "In 47 random cases with a rate, most of them small, a separate search from other random starts gave one over ten times higher in 1 (2%), by 300,000 times, and over ten times lower in 2.", "DFT refines only the potential's lowest saddle for a stage, unless that fails. "], "molecules": {"Ni(EtCp)2": {"spin": "triplet", "other_spins_over_it_kJ_mol": {"singlet, as one determinant that mixes spins (⟨S²⟩ is 1.01 in ωB97M-V), so the pure spin's gap can be twice this": {"ωB97M-V": 42.8, "PW6B95-D3(BJ)": 38.4, "PBE0-D3(BJ)": 39.2, "r²SCAN-D4": 33.1}}, "reacting_bonds": ["C–H 1.10 Å, order 0.94"], "charges_e": ["Ni +0.22", "C -0.07"], "dipole_D": 0.49, "symmetry_number": 1}, "CH3": {"spin": "doublet", "dipole_D": 0.0, "symmetry_number": 6}, "Ni(cyclo[C(CHCH3)CHCHCHCH])(EtCp)": {"spin": "doublet", "charges_e": ["Ni +0.18"], "dipole_D": 0.95, "symmetry_number": 1}, "CH4": {"spin": "singlet", "reacting_bonds": ["C–H 1.10 Å, order 1.00"], "dipole_D": 0.0, "symmetry_number": 12}}, "reaction_enthalpy_at_298_K_kJ_mol": {"ωB97M-V": -90.7, "PW6B95-D3(BJ)": -95.6, "PBE0-D3(BJ)": -93.3, "r²SCAN-D4": -102.6, "range": "11.9 kJ/mol, 12% of their mean size", "signs": "agree"}, "of_which_zero_point_kJ_mol": 8.8, "reaction_entropy_at_298_K_J_mol_K": -17.1, "ωB97M-V_reaction_free_energy_at_1_bar_kJ_mol": {"100 °C": -84.4, "200 °C": -82.7, "300 °C": -80.8, "400 °C": -78.9}, "paths": [{"whole_spin": "doublet", "tries": 224, "path": "The lowest found. A lower one may exist.", "stages": [{"saddle_between": "the reactants' complex and the products' complex, by descents on the potential, whose saddle is like this one", "imaginary_mode_cm-1": "1406i", "enthalpy_over_the_free_reactants_at_298_K_kJ_mol": {"ωB97M-V": 29.2, "PW6B95-D3(BJ)": 16.3, "PBE0-D3(BJ)": 10.8, "r²SCAN-D4": 5.4, "range": "23.8 kJ/mol, 154% of their mean size", "signs": "agree"}, "of_which_zero_point_kJ_mol": -3.8, "entropy_at_298_K_J_mol_K": -140.0, "parting": ["C–H 1.25 Å, order 0.60"], "forming": ["C–H 1.48 Å, order 0.45"], "charge_on_the_first_reactants_atoms_e": 0.02, "spin_on_them": 1.58, "structure_Å": "Ni 0.00 0.00 0.00; C 1.48 -0.28 -3.52; H 2.31 -0.05 -4.20; H 1.88 -0.86 -2.67; H 0.77 -0.93 -4.06; C 0.80 0.99 -3.02; H 1.54 1.66 -2.56; H 0.39 1.55 -3.89; C -0.31 0.75 -2.03; C -1.06 -0.45 -1.86; H -0.92 -1.38 -2.41; C -2.02 -0.23 -0.82; H -2.73 -0.97 -0.45; C -1.87 1.10 -0.36; H -2.45 1.57 0.44; C -0.82 1.70 -1.10; H -0.44 2.72 -0.97; C 0.45 -3.83 -0.31; H 0.08 -4.14 0.68; H 0.73 -4.74 -0.86; H -0.39 -3.35 -0.84; C 1.63 -2.88 -0.18; H 2.13 -2.69 -1.15; H 2.51 -3.52 0.45; C 1.40 -1.62 0.56; C 0.46 -1.41 1.62; H -0.26 -2.13 1.99; C 0.61 -0.07 2.09; H 0.03 0.39 2.88; C 1.64 0.55 1.33; H 1.99 1.58 1.44; C 2.13 -0.40 0.39; H 2.91 -0.23 -0.35; C 3.48 -4.33 1.21; H 3.93 -5.01 0.47; H 2.86 -4.82 1.96; H 4.16 -3.57 1.60"}], "lowest_complexes_found": [{"what": "the reactants' complex", "enthalpy_over_the_free_reactants_at_298_K_kJ_mol": {"signs": "agree"}, "entropy_at_298_K_J_mol_K": -166.8, "parting": ["C–H 1.10 Å, order 0.93"], "forming": ["C–H 2.62 Å, order 0.00"], "other_bonds_between_the_two": ["Ni–C 1.93 Å, order 0.99"], "charge_on_the_first_reactants_atoms_e": 0.09, "spin_on_them": 1.07}]}], "rates": {"°C": [100, 200, 300, 400], "log10_rate_constant_cm3_per_molecule_and_s": {"ωB97M-V": [-17.3, -16.6, -16.1, -15.6], "PW6B95-D3(BJ)": [-15.6, -15.2, -14.9, -14.6], "PBE0-D3(BJ)": [-14.9, -14.6, -14.4, -14.2], "r²SCAN-D4": [-14.2, -14.1, -14.0, -13.8], "range": [3.1, 2.5, 2.1, 1.8]}, "ωB97M-V_log10_chance_per_collision": [-8.1, -7.4, -6.9, -6.5], "ωB97M-V_limited_at_300_°C_by": "a saddle", "ωB97M-V_tunnelling_factor_at_the_highest_saddle": [3.8, 2.2, 1.7, 1.5]}, "doubts": ["Some of these results are doubtful; see the notes after them."], "notes_on_the_results": {"doubts": ["The doublet saddle mixes spins (⟨S²⟩ is 1.73 in ωB97M-V, for 0.75), so one determinant describes it poorly, and nothing was projected out.", "On the potential the doublet saddle's descent towards the reactants stops in a strained form, about 35 kJ/mol over them. The way between the two wasn't sought, so the barrier may be higher."]}, "run_times": ["search over shapes, conformers and spins, with the learned potential OrbMol-v2, 2 runs (32 to 33 atoms): 119 to 515 s each on 16 vCPUs (AMD EPYC, Intel Xeon).", "ωB97X-D3(BJ) relaxations and vibrations, and single points in four functionals, in PySCF, 2 runs (32 to 33 atoms): 8,956 to 12,787 s each on 16 vCPUs (AMD EPYC, Intel Xeon).", "search over shapes, conformers and spins, with the learned potential OrbMol-v2, 2 runs (4 to 5 atoms): 9 to 13 s each on 4 vCPUs (AMD EPYC, Intel Xeon).", "ωB97X-D3(BJ) relaxations and vibrations, and single points in four functionals, in PySCF, 2 runs (4 to 5 atoms): 15 to 17 s each on 4 vCPUs (AMD EPYC).", "search for a reaction's path, with the learned potential OrbMol-v2, 2 runs (37 atoms): 2,155 to 2,214 s each on 16 vCPUs (AMD EPYC).", "ωB97X-D3(BJ) saddle search and vibrations, and single points in four functionals, in PySCF (37 atoms): 8,700 s on 16 vCPUs (AMD EPYC).", "ωB97X-D3(BJ) relaxation of a complex, its vibrations, and single points in four functionals, in PySCF (37 atoms): 13,858 s on 16 vCPUs (AMD EPYC)."]}